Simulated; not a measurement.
{"material": "I-4 BAsO₄(100) on I4/mmm Sr₄P₂O(001)", "family": "junctions of semiconductors and insulators", "design": {"substrate": "Sr4P2O", "film": "BAsO4", "fit": 1}, "method": "One abrupt interface between two stoichiometric slabs in vacuum, at 0 K, with the film strained to the substrate. Indices are on the axes of each space group's standard setting. Each crystal was relaxed beforehand in r²SCAN+rVV10 in VASP. The learned potential PET-MAD ranked its faces and endings, and with D3 chose the arrangement, and but for magnetic metals and some other magnets set the film's thinning and inner displacements and each slab's far face, which DFT holds as they are. r²SCAN+rVV10 in our DFT code (PAW, 480 eV, dipole correction) relaxed up to 6 Å on each side of the interface, and the same atoms of each slab alone, for up to three pairs of endings. The values are those of the pair with the highest work of separation less the cost of its two cuts, which is the potential's less what the bare slabs gain in DFT. Band edges are those of the unstrained bulk crystals in HSE06, plus any spin–orbit shift from r²SCAN in VASP, lined up by the atoms' potentials in each slab's middle, and followed to the interface along any field there.", "check_against_measurements": {"summary": "The valence offsets were compared with published measurements on 103 pairs, whatever face was measured, and the conduction offsets on 40, many of them derived from measured gaps. They were 0.91 and 0.93 eV off (root mean square). Half of the valence offsets were within 0.38 eV, but 19 missed by over 1 eV, and the worst by 3.9 eV. Sorted afterwards, those with a face that is said to be made neutral by a partly filled plane, or with a warning of a field, did no better than predicting no change, and those with a gap of over 6 eV were about 1.2 eV off. The work and the dipole are unchecked. About a fifth of the library was added after this comparison: most of its magnets, ordered alloys and semimetals, every crystal of over 24 atoms, and those with Pr, Nd or a noble gas.", "properties": {"valence offset": {"bar": "missed, with a mean error in a change of 0.92 eV, against a bar of 0.35 and 1.76 for predicting no change", "least_change_taken_as_resolved": "0.95 eV"}, "conduction offset": {"bar": "missed, with a mean error in a change of 0.70 eV, against a bar of 0.35 and 1.42 for predicting no change", "least_change_taken_as_resolved": "0.95 eV"}}}, "known_limit": "Our DFT code often warns that a k-mesh, which is shifted off Γ, lacks the crystal's symmetry. For 107 bulk crystals with that warning, the HSE06 gaps were within 0.1 eV of VASP's. Its effect on the slabs is untested.", "warnings": ["Nothing tests how far the two crystals would react in time, or whether this interface could be grown. Other faces, endings or oxygen contents can give very different values."], "caution": "Some of these results are doubtful; see the notes after them.", "substrate": {"formula": "Sr4P2O", "space_group": "I4/mmm", "lattice_lengths_A": [4.796, 4.796, 15.947], "face": "(001)", "cells_in_the_ending": 1, "outer_planes_before_relaxing": "Sr, P at 0.6 Å, Sr₂O at 2.8 Å", "on_the_relaxed_bare_face": "each element's outermost atom lies at a depth of 0.0 Å for Sr, 0.5 Å for P and 2.5 Å for O", "hse06_gap_eV": 1.91, "r2scan_rvv10_gap_without_spin_orbit_coupling_eV": 1.52, "spin_orbit_coupling_included": true, "bare_ionisation_energy_eV": 3.79, "bare_electron_affinity_eV": 1.88}, "film": {"formula": "BAsO4", "space_group": "I-4", "lattice_lengths_A": [4.447, 4.447, 6.805], "face": "(100)", "cells_in_the_ending": 1, "outer_planes_before_relaxing": "O, O at 0.5 Å, BAs at 1.2 Å, O₂ at 2.1 Å (the cut goes through a plane of O₃, and leaves it partly filled, with O)", "on_the_relaxed_bare_face": "each element's outermost atom lies at a depth of 0.0 Å for O, 1.1 Å for As and 1.6 Å for B", "note": "The lattice lengths are the unstrained crystal's, and the bare levels the strained film's.", "hse06_gap_eV": 6.74, "r2scan_rvv10_gap_without_spin_orbit_coupling_eV": 5.36, "spin_orbit_coupling_included": true, "bare_ionisation_energy_eV": 11.3, "bare_electron_affinity_eV": 4.55}, "fit": "3 cells of BAsO₄(100) on 4 of Sr₄P₂O(001), with [001] along [1-10], in 92.0 Å² and 246 atoms; the film is strained by +1.7% and −0.3% in the plane and +0.8% along its normal", "values": {"valence_offset_eV": -4.46, "conduction_offset_eV": 0.38, "work_of_separation_J_per_m2": 1.23, "shortest_distance_across_A": 1.68, "interface_dipole_eV": 3.05, "alignment": "straddling (type I), with the lower conduction edge in Sr₄P₂O and the higher valence edge in Sr₄P₂O"}, "standard_errors": {}, "definitions": {"valence_offset_eV": "The film's valence edge less the substrate's.", "conduction_offset_eV": "The film's conduction edge less the substrate's.", "work_of_separation_J_per_m2": "The energy to part the interface into two relaxed slabs, with the film still strained.", "shortest_distance_across_A": "The shortest distance between an atom of the substrate and one of the film.", "interface_dipole_eV": "How far joining raises the film's levels against the substrate's, from where a common vacuum level puts them."}, "search": ["the learned potential PET-MAD, with D3's dispersion, relaxed 32 placings, and has a work of separation of 0.97 J/m² for this one", "Sr₄P₂O ends, before relaxing and in one cell of its face, in Sr, P at 0.6 Å, Sr₂O at 2.8 Å", "BAsO₄ ends, before relaxing and in one cell of its face, in O, O at 0.5 Å, BAs at 1.2 Å, O₂ at 2.1 Å (the cut goes through a plane of O₃, and leaves it partly filled, with O)"], "other_endings": [], "bonding": "shortest distance across 1.68 Å (O–P, the film's atom first); contacts within 1.17 times their covalent radii and 0.7 Å of both atoms' shortest: O–P 1.1 per nm² at 1.68 Å, O–Sr 5.4 per nm² at 2.30–2.76 Å", "structure": {"cell_A": [[4.796, 4.796, 0.0], [-9.592, 9.592, 0.0], [0.0, 0.0, 57.6]], "symbols": "Sr P Sr Sr O P Sr Sr P Sr Sr O P Sr Sr P Sr Sr O P Sr Sr P Sr Sr O P Sr Sr P Sr Sr O P Sr Sr P Sr Sr O P Sr Sr P Sr Sr O P Sr Sr P Sr Sr O P Sr Sr P Sr Sr O P Sr Sr P Sr Sr O P Sr Sr P Sr Sr O P Sr Sr P Sr Sr O P Sr O O B As O O O O B As O O O O B As O O O O B As O O O O B As O O O O B As O O O O B As O O O O B As O O O O B As O O O O B As O O O O B As O O O O B As O O O O B As O O O O B As O O O O B As O O O O B As O O O O B As O O O O B As O O O O B As O O O O B As O O O O B As O O O O B As O O O O B As O O O O B As O O O O B As O O O O B As O O O O B As O O", "substrate_atoms": 84, "positions_from_the_learned_potential_A": [[-4.79, 4.81, 6.6], [-2.4, 7.19, 7.17], [-2.4, 4.8, 9.31], [-4.8, 7.19, 9.32], [-0.0, 9.59, 9.2], [-2.4, 7.19, 11.52], [-4.8, 4.8, 12.16], [-2.4, 7.19, 14.55], [-0.0, 9.59, 15.19], [-4.8, 7.19, 17.34], [-2.4, 4.8, 17.34], [-2.4, 7.19, 17.34], [-4.8, 4.8, 19.5], [-2.4, 7.19, 20.13], [-4.8, 4.8, 22.53], [-2.4, 7.19, 23.16], [-2.37, 4.74, 25.44], [-4.74, 7.2, 25.34], [-4.79, 4.8, 25.14], [-2.39, 7.29, 27.48], [-0.24, 9.58, 28.29], [-4.79, 9.6, 6.6], [-2.4, 11.98, 7.17], [-2.4, 9.59, 9.31], [-4.8, 11.99, 9.32], [-4.8, 9.59, 9.2], [-7.19, 7.19, 11.52], [-4.8, 9.59, 12.16], [-7.19, 7.19, 14.55], [-4.8, 9.59, 15.19], [-4.8, 11.99, 17.34], [-2.4, 9.59, 17.34], [-7.19, 7.19, 17.34], [-4.8, 9.59, 19.5], [-7.19, 7.19, 20.13], [-4.8, 9.59, 22.53], [-2.4, 11.99, 23.16], [-2.4, 9.65, 25.3], [-4.83, 11.99, 25.26], [-4.79, 9.58, 25.07], [-7.14, 7.16, 27.48], [-4.73, 9.61, 28.33], [0.0, 0.01, 6.6], [2.39, 2.39, 7.17], [-7.2, 9.59, 9.31], [-0.0, 2.4, 9.32], [-4.8, 14.39, 9.2], [2.4, 2.4, 11.52], [0.0, 0.0, 12.16], [2.4, 2.4, 14.55], [4.8, 4.8, 15.19], [0.0, 2.4, 17.34], [-7.19, 9.59, 17.34], [2.4, 2.4, 17.34], [0.0, 0.0, 19.5], [2.4, 2.4, 20.13], [0.0, 0.0, 22.53], [2.4, 2.4, 23.16], [-7.2, 9.55, 25.4], [0.06, 2.4, 25.6], [-0.0, 0.02, 25.08], [-6.98, 11.85, 27.46], [-4.95, 13.78, 28.58], [0.0, 4.81, 6.6], [2.39, 7.19, 7.17], [2.4, 4.8, 9.31], [-0.0, 7.19, 9.32], [-0.0, 4.79, 9.2], [-2.4, 2.4, 11.52], [0.0, 4.8, 12.16], [-2.4, 2.4, 14.55], [-0.0, 4.8, 15.19], [0.0, 7.19, 17.34], [2.4, 4.8, 17.34], [-2.4, 2.4, 17.34], [0.0, 4.8, 19.5], [-2.4, 2.4, 20.13], [0.0, 4.8, 22.53], [2.4, 7.19, 23.16], [2.39, 4.83, 25.39], [-0.04, 7.18, 25.26], [0.0, 4.77, 25.05], [2.25, 7.24, 27.46], [0.09, 5.63, 28.74], [-4.75, 11.46, 51.0], [-1.97, 11.35, 50.33], [-5.74, 6.43, 49.42], [-3.62, 11.65, 49.88], [-8.24, 8.49, 49.21], [-5.4, 7.57, 48.7], [-3.6, 10.68, 48.46], [-5.95, 10.69, 48.18], [-4.65, 10.56, 47.49], [-4.24, 7.74, 47.46], [-4.51, 9.26, 46.78], [-4.62, 11.6, 46.45], [-7.61, 9.78, 46.24], [-1.96, 11.48, 45.93], [-5.48, 6.53, 45.22], [-3.48, 11.74, 45.22], [-3.72, 13.25, 44.5], [-5.4, 7.61, 44.23], [-3.63, 10.58, 44.0], [-5.96, 10.69, 43.69], [-4.68, 10.53, 42.98], [-4.28, 7.74, 42.98], [-4.52, 9.26, 42.26], [-4.6, 11.61, 41.99], [-7.62, 9.78, 41.76], [-1.97, 11.49, 41.45], [-5.48, 6.53, 40.74], [-3.48, 11.74, 40.74], [-3.72, 13.25, 40.02], [-5.4, 7.61, 39.75], [-3.63, 10.58, 39.52], [-5.96, 10.69, 39.21], [-4.68, 10.53, 38.5], [-4.28, 7.74, 38.5], [-4.52, 9.26, 37.78], [-4.6, 11.61, 37.51], [-7.62, 9.78, 37.28], [-1.97, 11.49, 36.97], [-5.48, 6.52, 36.3], [-3.47, 11.75, 36.29], [-3.74, 13.25, 35.54], [-5.44, 7.62, 35.25], [-3.59, 10.6, 35.02], [-5.94, 10.68, 34.74], [-4.65, 10.55, 34.05], [-4.28, 7.8, 34.07], [-4.51, 9.28, 33.29], [-4.59, 11.64, 33.05], [-7.63, 9.8, 32.81], [-6.75, 7.01, 32.24], [-5.58, 6.34, 32.05], [-3.6, 11.64, 31.67], [-3.96, 13.29, 31.18], [-3.88, 10.55, 30.51], [1.64, 5.07, 51.0], [4.43, 4.95, 50.33], [-8.94, 9.63, 49.42], [2.77, 5.26, 49.88], [-1.85, 2.09, 49.21], [0.99, 1.18, 48.7], [2.8, 4.29, 48.46], [0.45, 4.29, 48.18], [1.74, 4.16, 47.49], [-7.44, 10.93, 47.46], [1.89, 2.86, 46.78], [1.77, 5.21, 46.45], [-1.22, 3.38, 46.24], [4.43, 5.09, 45.93], [-8.68, 9.73, 45.22], [2.92, 5.34, 45.22], [2.68, 6.86, 44.5], [1.0, 1.22, 44.23], [2.77, 4.18, 44.0], [0.43, 4.3, 43.69], [1.71, 4.14, 42.98], [-7.47, 10.94, 42.98], [1.88, 2.86, 42.26], [1.8, 5.21, 41.99], [-1.23, 3.38, 41.76], [4.43, 5.1, 41.45], [-8.68, 9.73, 40.74], [2.92, 5.34, 40.74], [2.68, 6.86, 40.02], [1.0, 1.22, 39.75], [2.77, 4.18, 39.52], [0.43, 4.3, 39.21], [1.71, 4.14, 38.5], [-7.47, 10.94, 38.5], [1.88, 2.86, 37.78], [1.8, 5.21, 37.51], [-1.23, 3.38, 37.28], [4.43, 5.1, 36.97], [-8.68, 9.72, 36.3], [2.92, 5.36, 36.28], [2.66, 6.86, 35.54], [0.95, 1.22, 35.26], [2.84, 4.22, 35.0], [0.49, 4.31, 34.77], [1.77, 4.14, 34.04], [-7.46, 10.97, 34.1], [1.89, 2.85, 33.31], [1.78, 5.18, 32.99], [-1.19, 3.46, 32.86], [-0.32, 0.65, 32.4], [-8.78, 9.51, 32.14], [2.87, 5.34, 31.71], [2.47, 6.96, 31.27], [2.78, 4.41, 30.37], [-1.55, 8.26, 51.0], [1.23, 8.15, 50.33], [-2.55, 3.24, 49.42], [-0.43, 8.45, 49.88], [-5.04, 5.29, 49.21], [-2.21, 4.38, 48.7], [-0.4, 7.48, 48.46], [-2.75, 7.49, 48.18], [-1.45, 7.36, 47.49], [-1.04, 4.54, 47.46], [-1.31, 6.06, 46.78], [-1.43, 8.41, 46.45], [-4.42, 6.58, 46.24], [1.23, 8.28, 45.93], [-2.28, 3.34, 45.22], [-0.28, 8.54, 45.22], [-0.52, 10.06, 44.5], [-2.2, 4.41, 44.23], [-0.43, 7.38, 44.0], [-2.77, 7.5, 43.69], [-1.48, 7.33, 42.98], [-1.08, 4.54, 42.98], [-1.32, 6.06, 42.26], [-1.4, 8.41, 41.99], [-4.43, 6.58, 41.76], [1.23, 8.3, 41.45], [-2.28, 3.34, 40.74], [-0.28, 8.54, 40.74], [-0.52, 10.06, 40.02], [-2.2, 4.41, 39.75], [-0.43, 7.38, 39.52], [-2.77, 7.5, 39.21], [-1.48, 7.33, 38.5], [-1.08, 4.54, 38.5], [-1.32, 6.06, 37.78], [-1.4, 8.41, 37.51], [-4.43, 6.58, 37.28], [1.23, 8.3, 36.97], [-2.28, 3.33, 36.3], [-0.28, 8.56, 36.28], [-0.54, 10.06, 35.54], [-2.23, 4.44, 35.28], [-0.4, 7.43, 35.0], [-2.75, 7.49, 34.7], [-1.45, 7.35, 34.02], [-1.03, 4.62, 34.14], [-1.29, 6.07, 33.3], [-1.41, 8.4, 32.96], [-4.46, 6.67, 32.76], [-3.5, 3.87, 32.49], [-2.35, 3.17, 32.2], [-0.26, 8.48, 31.73], [-0.65, 10.08, 31.14], [-0.28, 7.54, 30.39]], "relaxed_positions_A": [[-4.79, 4.81, 6.6], [-2.4, 7.19, 7.17], [-2.4, 4.8, 9.31], [-4.8, 7.19, 9.32], [-0.0, 9.59, 9.2], [-2.4, 7.19, 11.52], [-4.8, 4.8, 12.16], [-2.4, 7.19, 14.55], [0.0, 9.59, 15.19], [-4.8, 7.19, 17.34], [-2.4, 4.8, 17.34], [-2.4, 7.19, 17.34], [-4.8, 4.8, 19.5], [-2.4, 7.19, 20.13], [-4.8, 4.8, 22.53], [-2.4, 7.19, 23.16], [-2.39, 4.67, 25.44], [-4.75, 7.2, 25.35], [-4.83, 4.77, 25.45], [-2.53, 7.23, 27.45], [-0.4, 9.52, 28.16], [-4.79, 9.6, 6.6], [-2.4, 11.98, 7.17], [-2.4, 9.59, 9.31], [-4.8, 11.99, 9.32], [-4.8, 9.59, 9.2], [-7.19, 7.19, 11.52], [-4.8, 9.59, 12.16], [-7.19, 7.19, 14.55], [-4.8, 9.59, 15.19], [-4.8, 11.99, 17.34], [-2.4, 9.59, 17.34], [-7.19, 7.19, 17.34], [-4.8, 9.59, 19.5], [-7.19, 7.19, 20.13], [-4.8, 9.59, 22.53], [-2.4, 11.99, 23.16], [-2.43, 9.69, 25.23], [-4.78, 12.0, 25.31], [-4.8, 9.59, 25.04], [-7.13, 7.23, 27.4], [-4.99, 9.71, 28.47], [0.0, 0.01, 6.6], [2.39, 2.39, 7.17], [-7.2, 9.59, 9.31], [-0.0, 2.4, 9.32], [-4.8, 14.39, 9.2], [2.4, 2.4, 11.52], [0.0, 0.0, 12.16], [2.4, 2.4, 14.55], [4.8, 4.8, 15.19], [0.0, 2.4, 17.34], [-7.19, 9.59, 17.34], [2.4, 2.4, 17.34], [0.0, 0.0, 19.5], [2.4, 2.4, 20.13], [0.0, 0.0, 22.53], [2.4, 2.4, 23.16], [-7.18, 9.58, 25.32], [0.07, 2.4, 25.37], [0.02, 0.0, 25.02], [-7.1, 12.03, 27.31], [-4.92, 14.31, 28.35], [0.0, 4.81, 6.6], [2.39, 7.19, 7.17], [2.4, 4.8, 9.31], [-0.0, 7.19, 9.32], [-0.0, 4.79, 9.2], [-2.4, 2.4, 11.52], [0.0, 4.8, 12.16], [-2.4, 2.4, 14.55], [0.0, 4.8, 15.19], [0.0, 7.19, 17.34], [2.4, 4.8, 17.34], [-2.4, 2.4, 17.34], [0.0, 4.8, 19.5], [-2.4, 2.4, 20.13], [0.0, 4.8, 22.53], [2.4, 7.19, 23.16], [2.42, 4.83, 25.21], [-0.06, 7.14, 25.42], [-0.0, 4.79, 25.06], [2.53, 7.1, 27.39], [0.65, 4.94, 28.51], [-4.8, 11.43, 50.71], [-2.02, 11.32, 50.05], [-5.79, 6.41, 49.14], [-3.67, 11.62, 49.6], [-8.29, 8.46, 48.92], [-5.45, 7.54, 48.42], [-3.64, 10.65, 48.18], [-5.99, 10.66, 47.9], [-4.7, 10.53, 47.2], [-4.29, 7.71, 47.17], [-4.55, 9.23, 46.5], [-4.67, 11.57, 46.17], [-7.66, 9.75, 45.96], [-2.01, 11.45, 45.64], [-5.53, 6.51, 44.94], [-3.52, 11.71, 44.94], [-3.77, 13.23, 44.22], [-5.44, 7.58, 43.95], [-3.67, 10.55, 43.72], [-6.01, 10.67, 43.41], [-4.73, 10.5, 42.7], [-4.32, 7.71, 42.7], [-4.57, 9.23, 41.98], [-4.64, 11.58, 41.71], [-7.67, 9.75, 41.48], [-2.01, 11.47, 41.17], [-5.53, 6.51, 40.46], [-3.52, 11.71, 40.45], [-3.77, 13.23, 39.74], [-5.44, 7.58, 39.47], [-3.67, 10.55, 39.23], [-6.01, 10.67, 38.93], [-4.73, 10.5, 38.22], [-4.32, 7.71, 38.21], [-4.57, 9.23, 37.5], [-4.64, 11.58, 37.23], [-7.67, 9.75, 36.99], [-2.01, 11.47, 36.69], [-5.54, 6.5, 35.98], [-3.53, 11.69, 35.96], [-3.79, 13.21, 35.27], [-5.48, 7.56, 34.97], [-3.65, 10.55, 34.73], [-5.99, 10.62, 34.43], [-4.69, 10.53, 33.65], [-4.35, 7.71, 33.72], [-4.58, 9.19, 33.0], [-4.62, 11.53, 32.69], [-7.73, 9.91, 32.42], [-6.79, 6.75, 32.0], [-5.64, 6.16, 31.78], [-3.68, 11.67, 31.16], [-4.06, 15.13, 30.32], [-3.87, 10.16, 30.42], [1.6, 5.04, 50.71], [4.38, 4.93, 50.05], [-8.99, 9.6, 49.14], [2.72, 5.23, 49.6], [-1.89, 2.07, 48.92], [0.95, 1.15, 48.42], [2.75, 4.26, 48.18], [0.4, 4.26, 47.9], [1.7, 4.13, 47.2], [-7.49, 10.91, 47.17], [1.84, 2.83, 46.5], [1.72, 5.18, 46.17], [-1.27, 3.36, 45.96], [4.38, 5.06, 45.64], [-8.72, 9.7, 44.94], [2.87, 5.32, 44.94], [2.63, 6.83, 44.22], [0.95, 1.19, 43.95], [2.72, 4.16, 43.72], [0.39, 4.27, 43.41], [1.67, 4.11, 42.7], [-7.52, 10.91, 42.7], [1.83, 2.83, 41.98], [1.75, 5.19, 41.71], [-1.28, 3.36, 41.48], [4.38, 5.07, 41.17], [-8.72, 9.7, 40.46], [2.87, 5.32, 40.45], [2.63, 6.83, 39.74], [0.95, 1.19, 39.47], [2.72, 4.16, 39.23], [0.39, 4.27, 38.93], [1.67, 4.11, 38.22], [-7.52, 10.91, 38.21], [1.83, 2.83, 37.5], [1.75, 5.19, 37.23], [-1.28, 3.36, 36.99], [4.38, 5.07, 36.69], [-8.72, 9.69, 35.98], [2.88, 5.33, 35.98], [2.61, 6.84, 35.27], [0.94, 1.17, 34.98], [2.75, 4.19, 34.75], [0.4, 4.3, 34.54], [1.66, 4.12, 33.77], [-7.49, 10.92, 33.76], [1.78, 2.85, 33.08], [1.66, 5.15, 32.74], [-1.23, 3.43, 32.59], [-0.5, 0.41, 32.36], [-8.88, 10.1, 31.59], [2.82, 5.29, 31.5], [2.43, 6.92, 31.03], [2.6, 4.42, 30.13], [-1.6, 8.23, 50.71], [1.18, 8.12, 50.05], [-2.59, 3.21, 49.14], [-0.47, 8.43, 49.6], [-5.09, 5.26, 48.92], [-2.25, 4.35, 48.42], [-0.44, 7.46, 48.18], [-2.8, 7.46, 47.9], [-1.5, 7.33, 47.2], [-1.09, 4.51, 47.17], [-1.36, 6.03, 46.5], [-1.47, 8.38, 46.17], [-4.46, 6.55, 45.96], [1.19, 8.26, 45.64], [-2.33, 3.31, 44.94], [-0.33, 8.51, 44.94], [-0.57, 10.03, 44.22], [-2.24, 4.39, 43.95], [-0.48, 7.35, 43.72], [-2.81, 7.47, 43.41], [-1.53, 7.31, 42.7], [-1.13, 4.52, 42.7], [-1.37, 6.03, 41.98], [-1.45, 8.38, 41.71], [-4.47, 6.55, 41.48], [1.18, 8.27, 41.17], [-2.33, 3.31, 40.46], [-0.33, 8.51, 40.45], [-0.57, 10.03, 39.74], [-2.24, 4.39, 39.47], [-0.48, 7.35, 39.23], [-2.81, 7.47, 38.93], [-1.53, 7.31, 38.22], [-1.13, 4.52, 38.21], [-1.37, 6.03, 37.5], [-1.45, 8.38, 37.23], [-4.47, 6.55, 36.99], [1.18, 8.27, 36.69], [-2.34, 3.31, 36.0], [-0.33, 8.52, 35.98], [-0.58, 10.02, 35.27], [-2.28, 4.41, 35.01], [-0.49, 7.35, 34.78], [-2.83, 7.45, 34.42], [-1.54, 7.36, 33.74], [-1.1, 4.6, 33.84], [-1.35, 6.05, 33.03], [-1.39, 8.41, 32.77], [-4.48, 6.53, 32.49], [-3.57, 3.8, 32.25], [-2.44, 3.13, 31.97], [-0.35, 8.25, 31.39], [-0.59, 9.93, 30.82], [-0.92, 6.99, 27.89]], "largest_force_eV_per_A": 0.079}, "notes_on_the_results": {"warnings": ["The slab of Sr₄P₂O carries a field, by which its levels are put 0.20 eV higher at the interface than in its middle. The values are less sure for that.", "The slab of BAsO₄ carries a field, by which its levels are put 0.17 eV lower at the interface than in its middle. The values are less sure for that.", "BAsO₄'s bare levels, and so the dipole, are those of its partly filled plane, and may be far from a real surface's. So may the line-up, where the crystals hardly bond.", "The joined cell has next to no gap in r²SCAN, so the offsets depend on how the states there are filled.", "The joined cell has rearranged, moving an atom of O in BAsO₄ by 2.5 Å, and another search could end elsewhere.", "The crystals have begun to react or mix, and the values include that. These atoms have lost at least half of their shortest bonds to their own crystal, and are bonded to the other: 1 O of BAsO₄ (from As to Sr) and 1 O of BAsO₄ (from As to P)."]}, "run_times": ["structure search with the learned potential PET-MAD and D3 (246 atoms): 987 s on 16 vCPUs (AMD EPYC).", "r²SCAN+rVV10 potentials and edges of a bulk crystal in our DFT code, 2 runs (6 to 7 atoms): 5 to 6 s each on 16 vCPUs (AMD EPYC).", "HSE06 band edges of a bulk crystal in our DFT code, 2 runs (6 to 7 atoms): 9 to 12 s each on 16 vCPUs (AMD EPYC, Intel Xeon).", "r²SCAN+rVV10 relaxation of a slab in our DFT code, 4 runs (84 to 246 atoms): 110 to 3,879 s each on 16 vCPUs (AMD EPYC, Intel Xeon).", "r²SCAN+rVV10 single point of a slab in our DFT code, 3 runs (84 to 246 atoms): 83 to 448 s each on 16 vCPUs (Intel Xeon)."]}